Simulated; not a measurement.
{"property": "energy of slip along a plane", "host": "GaAs", "host_structure": "zinc-blende", "slip": "slip by 1/6[1 1 -2] on (1 1 1), in the glide set", "condition": "+2% of biaxial strain", "series": ["The slip by 1/6[1 1 -2] on (1 1 1), in the glide set in zinc-blende GaAs, by biaxial strain"], "definition": "It's the generalised stacking-fault energy: the excess over the perfect crystal, for each unit of area, as the crystal above a plane slips on that below. Its highest value is the unstable fault energy, and isn't a dislocation's Peierls barrier. On the straight path the atoms and the cell relax only along the normal. No atom relaxes along the vector, and the plane keeps its smallest cell, so a lower route may exist. The strain lies in the fault's plane, and the crystal is free along the normal.", "method": "r²SCAN, with plane waves and PAW, in a leaning periodic cell of 14 atoms with no vacuum, and one slip plane in its 23 Å. The learned potential PET-MAD mapped 99 shifts, up to 0.8 Å to either side of the straight path, in the unstrained neutral crystal. It found no route over 4% lower, and r²SCAN's top fell by under 2% when it was shaken and freed sideways. The plane waves faded out smoothly about a cutoff of 390 eV, with Gaussian smearing of 0.05 eV, and energies are taken to zero width. It was relaxed on 7×7×2 (generalised) k-points, and its energy is on 11×11×3 (generalised). The DFT code's search for lower electronic states ran on each final structure, and included magnetic ones. HSE06, PBEsol and LDA repeated the highest points and the end as single points on r²SCAN's structures, at 300, 300 and 300 eV. The structures were scaled by 0.999 for PBEsol and 0.989 for LDA, which brings the pure host to that functional's own volume. HSE06 took the coarser mesh, and its energies add r²SCAN's change from that to the finer one. There is no spin–orbit coupling, and no vibration or temperature. Neighbours are listed out to 2.99 Å, or to 1.22 times the nearest one's distance if that is more.", "known_errors": "The energy of slip hasn't been checked against measurements. Cells half as long again moved six curves' tops by 0.3% on average. A search on a wider grid, with about four times the points, found no lower unbroken path for any of 20 curves drawn at random. The effect of strain or of carriers hasn't been checked against measurements.", "geometry_r2SCAN": {"vector_in_the_printed_cells_ang": [2.044, 1.18, 0.0], "its_length_ang": 2.36, "gap_between_the_atomic_planes_ang": 0.789}, "straight_path": {"highest_energy_mJ_per_m2": {"r2SCAN": 1223, "HSE06": 1244, "PBEsol": 1191, "LDA": 1253}, "agreement": "The methods agree on the sign. They span 62, or 5% of their mean size.", "its_share_of_the_vector": 0.5, "steepest_slope_r2SCAN_GPa": 16.84, "curve_r2SCAN": {"share_of_the_vector": [0.1, 0.2, 0.3, 0.4, 0.5, 0.6, 0.7, 0.8, 0.9, 1.0], "energy_mJ_per_m2": [190, 570, 920, 1145, 1223, 1160, 952, 617, 251, 67.2], "restoring_stress_GPa": [14.05, 16.6, 12.42, 6.31, 0.33, -5.66, -11.78, -15.93, -13.57, 0.0], "expansion_along_the_normal_ang": [0.03, 0.11, 0.18, 0.24, 0.26, 0.24, 0.19, 0.13, 0.08, 0.05], "gap_on_the_mesh_eV": [0.66, 0.19, 0.02, 0.02, 0.0, 0.0, 0.02, 0.18, 0.61, 0.9], "shortest_distance_across_the_plane_ang": ["As–Ga 2.40", "As–Ga 2.36", "As–Ga 2.34", "As–Ga 2.33", "As–Ga 2.33", "As–Ga 2.33", "As–Ga 2.34", "As–Ga 2.36", "As–Ga 2.40", "As–Ga 2.49"]}, "at_the_highest_point_r2SCAN": {"on_the_coarser_mesh_mJ_per_m2": 1220, "nearest_inequivalent_atoms": [{"element": "As", "height_ang": -3.78, "neighbours_ang": "1 Ga at 2.455, 3 Ga at 2.488", "bader_charge_e": -0.74}, {"element": "Ga", "height_ang": -2.99, "neighbours_ang": "1 As at 2.429, 3 As at 2.488", "bader_charge_e": 0.79}, {"element": "As", "height_ang": -0.56, "neighbours_ang": "2 Ga at 2.332, 1 Ga at 2.429", "bader_charge_e": -0.81}, {"element": "Ga", "height_ang": 0.56, "neighbours_ang": "2 As at 2.332, 1 As at 2.425", "bader_charge_e": 0.76}, {"element": "As", "height_ang": 2.99, "neighbours_ang": "1 Ga at 2.425, 3 Ga at 2.487", "bader_charge_e": -0.75}, {"element": "Ga", "height_ang": 3.77, "neighbours_ang": "1 As at 2.452, 3 As at 2.487", "bader_charge_e": 0.77}], "cell_ang": [[4.088, 0.0, 0.0], [2.044, 3.54, 0.0], [-1.022, 1.77, 22.977]], "atoms_ang": ["Ga 2.044 1.180 0.296", "As 2.044 1.180 2.750", "Ga 4.088 2.360 3.542", "As 4.088 2.360 5.997", "Ga 2.044 3.540 6.783", "As 2.044 3.540 9.211", "Ga 3.066 1.770 10.334", "As 3.066 1.770 12.759", "Ga 1.022 2.950 13.542", "As 1.022 2.950 15.994", "Ga 3.066 4.130 16.787", "As 3.066 4.130 19.238", "Ga 3.066 1.770 20.029", "As 3.066 1.770 22.482"]}}, "energy_at_the_straight_path's_end_mJ_per_m2": {"r2SCAN": 67.2, "HSE06": 57.6, "PBEsol": 62.6, "LDA": 67.2}, "perfect_crystal_r2SCAN": {"space_group": "F-43m (216)", "unstrained_cell_to_which_the_indices_refer": {"a_ang": 5.668, "b_ang": 5.668, "c_ang": 5.668, "alpha": 90.0, "beta": 90.0, "gamma": 90.0}, "bulk_modulus_at_fixed_shape_and_sites_GPa": 72, "unstrained_gap_eV": 0.96, "stress_xx_yy_zz_GPa_tension_positive": [3.1, 3.1, 0.0], "atoms": [{"element": "Ga", "neighbours_ang": "1 As at 2.457, 3 As at 2.489", "bader_charge_e": 0.76}, {"element": "As", "neighbours_ang": "1 Ga at 2.457, 3 Ga at 2.489", "bader_charge_e": -0.76}]}, "run_times": ["r²SCAN relaxation of the perfect crystal, in the DFT code (2 atoms): 9 s on 8 vCPUs (AMD EPYC).", "a search of paths of slip on the learned potential PET-MAD (8 atoms): 17 s on 16 vCPUs (Intel Xeon).", "r²SCAN single points of the perfect crystal, in the DFT code (14 atoms): 115 s on 8 vCPUs (AMD EPYC 9755).", "r²SCAN relaxations and single points along a slip, in the DFT code, 2 runs (14 atoms): 220 to 1,238 s each on 16 vCPUs (AMD EPYC 9755).", "HSE06 single points on r²SCAN's structures, in the DFT code (14 atoms): 513 s on 16 vCPUs (AMD EPYC 9755).", "PBEsol search for the perfect crystal's volume, in the DFT code (2 atoms): 3 s on 8 vCPUs (AMD EPYC).", "PBEsol single points on r²SCAN's structures, in the DFT code (14 atoms): 125 s on 16 vCPUs (AMD EPYC 9755).", "LDA search for the perfect crystal's volume, in the DFT code (2 atoms): 4 s on 8 vCPUs (AMD EPYC).", "LDA single points on r²SCAN's structures, in the DFT code (14 atoms): 86 s on 16 vCPUs (Intel Xeon 6975P-C)."]}